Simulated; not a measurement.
{"formula": "NiAl2S4", "space_group": "Imma", "property": "altermagnetism and spin splitting", "method": {"name": "r²SCAN", "program": "dft", "known_error": "Its classing of a given order agreed with a second analysis for all 137 antiferromagnets in our tests, so it is as sure as the calculated order and structure."}, "notes": ["These values belong to the calculated collinear order, which may well not be the real one, and another order would have others.", "In the calculated order, spins are opposed in all of the Ni–Ni pairs at 4.11 Å and in none at 4.50 Å. The real crystal's pattern can be another.", "The remaining notes are on the crystal's structure and ground state.", "r²SCAN can choose the wrong magnetic order, or give one to a crystal that really has none."], "caution": "The crystal's structure or ground state is in some doubt; see the notes after the results.", "structure": {"cell": {"a": 6.957, "b": 7.23, "c": 9.727}, "sites": [["Ni", "4e", 0, 0.25, 0.6376], ["Al", "4a", 0, 0, 0], ["Al", "4c", 0.25, 0.25, 0.25], ["S", "8h", 0, 0.0236, 0.2467], ["S", "8i", 0.2345, 0.25, 0.0027]], "relaxed_in": "r²SCAN", "starting_structure": "a guess, made by putting other elements into another crystal's structure, and relaxing or resizing it with learned potentials"}, "values": {"is_altermagnet": false, "largest_spin_moment_within_a_sphere_μB": 1.4}, "ground_state": {"method": "r²SCAN", "program": "dft", "energy_above_hull_meV_per_atom": 28, "magnetic_order": "antiferromagnetic", "kind_of_order_is_decided_in_this_method": false}, "notes_on_the_results": {"notes": ["It isn't an altermagnet, since a translation takes one spin's atoms to the other's, which makes the two spins' bands the same at every k-point. None of the orders that were searched is one.", "The remaining notes are on the crystal's structure and ground state.", "The crystal's relaxation began in space group Fd-3m with 14 atoms in the primitive cell, and didn't keep that symmetry.", "The magnetic order is undecided, since the states that were compared may fill their orbitals differently.", "Without a U, the gap in r²SCAN of a compound with moments on an open d shell can be several times too narrow."]}}